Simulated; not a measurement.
{"material": "P6₃/mmc Ta₄AlC₃(0001) on R-3c FeBO₃(0001)", "family": "metals on semiconductors and insulators", "design": {"substrate": "FeBO3", "film": "Ta4AlC3", "fit": 1}, "method": "One abrupt interface between two stoichiometric slabs in vacuum, at 0 K, with the film strained to the substrate. Indices are on the axes of each space group's standard setting. Each crystal was relaxed beforehand in r²SCAN+rVV10 in VASP. The learned potential PET-MAD ranked its faces and endings, and with D3 chose the arrangement, and but for magnetic metals and some other magnets set the film's thinning and inner displacements and each slab's far face, which DFT holds as they are. r²SCAN+rVV10 in our DFT code (PAW, 480 eV, dipole correction) relaxed up to 6 Å on each side of the interface, and the same atoms of each slab alone, for up to three pairs of endings. The values are those of the pair with the highest work of separation less the cost of its two cuts, which is the potential's less what the bare slabs gain in DFT. Band edges are those of the unstrained bulk crystals in HSE06, plus any spin–orbit shift from r²SCAN in VASP, lined up by the atoms' potentials in each slab's middle, and followed to the interface along any field there.", "check_against_measurements": {"summary": "The barriers were compared with published measurements on 249 pairs, whatever face was measured and with a pair's two barriers related by its measured gap, and were 0.45 eV off for electrons and 0.53 for holes (root mean square), with the largest misses on wide gaps. Their differences between two substrates under one metal beat predicting none, though for electrons only narrowly without the gaps of over 5 eV, but those between two metals on one substrate didn't: they were 0.44 eV off against 0.38, though 70% of those measured at 0.2 eV or more had the right sign. The works were compared with those of 62 pairs, mostly from liquid drops on ceramics or glass and then raised by 28% (the median by which the solid metals' calculated surface energies exceed their liquids' measured surface tensions), and were 0.76 J/m² too high on average, most of all on nitrides, SiC and diamond, and their differences were worse than predicting none (1.04 against 0.54 J/m²). The dipole is unchecked. Where two metals' barriers were calculated to differ by 0.65 eV or more, the measured difference was typically a third of that, so a ranking of metals is the calculation's, and may not hold in real contacts. The 25 electron barriers that were calculated at 0.6 eV or less, with 1.5 eV or more for holes, were 0.5 eV too low on average. About a fifth of the library was added after this comparison: most of its magnets, ordered alloys and semimetals, every crystal of over 24 atoms, and those with Pr, Nd or a noble gas. Eleven electron barriers with those metals, seven of them Cr's, were then 0.77 eV off, or 0.43 without Cr on BN, which was 2.2 eV too low. Three more were stopped unfinished.", "properties": {"electron barrier": {"bar": "missed, with an error in a change of substrate of 0.63 eV, against a bar of 0.40 and 1.31 for predicting no change", "least_change_taken_as_resolved": "0.65 eV"}, "hole barrier": {"bar": "missed, with an error in a change of substrate of 0.80 eV, against a bar of 0.40 and 1.71 for predicting no change", "least_change_taken_as_resolved": "0.8 eV"}}, "failed": {"a barrier's change between two metals on one substrate": "an error of 0.44 eV, against a bar of 0.40 and 0.38 for predicting no change", "work of separation": "an error in a change of 1.04 J/m², against a bar of 0.45 and 0.54 for predicting no change"}}, "known_limit": "Against measurements of liquid metals on crystals with a gap, this method's works of separation did worse than predicting no change. They are those of ideal, clean faces, and can be many times the measured ones, above all on diamond, SiC and nitrides. Our DFT code often warns that a k-mesh, which is shifted off Γ, lacks the crystal's symmetry. For 107 bulk crystals with that warning, the HSE06 gaps were within 0.1 eV of VASP's. Its effect on the slabs is untested.", "warnings": ["HSE06 can miss a magnet's gap by over 1 eV. It makes those of iron(III)'s and chromium(III)'s oxides too wide, and those of manganese(II)'s compounds too narrow.", "Nothing tests how far the two crystals would react in time, or whether this interface could be grown. Other faces, endings or oxygen contents can give very different values."], "caution": "Some of these results are doubtful; see the notes after them.", "substrate": {"formula": "FeBO3", "space_group": "R-3c", "lattice_lengths_A": [4.614, 4.614, 14.378], "face": "(0001)", "cells_in_the_ending": 2, "outer_planes_before_relaxing": "BO₃, Fe₂ at 1.2 Å, B₂O₆ at 2.4 Å", "on_the_relaxed_bare_face": "each element's outermost atom lies at a depth of 0.0 Å for B, 0.0 Å for O and 1.1 Å for Fe", "space_group_note": "The group is that without the spins. The cell was relaxed in a magnetic order of lower symmetry.", "hse06_gap_eV": 3.73, "r2scan_rvv10_gap_without_spin_orbit_coupling_eV": 1.78, "spin_orbit_coupling_included": false, "bare_ionisation_energy_eV": 9.04, "bare_electron_affinity_eV": 5.3}, "film": {"formula": "Ta4AlC3", "space_group": "P6_3/mmc", "lattice_lengths_A": [3.118, 3.118, 24.13], "face": "(0001)", "cells_in_the_ending": 1, "outer_planes_before_relaxing": "Al, Ta at 2.2 Å", "on_the_relaxed_bare_face": "each element's outermost atom lies at a depth of 0.0 Å for Al, 2.3 Å for Ta and 3.5 Å for C", "note": "The lattice lengths are the unstrained crystal's, and the bare levels the strained film's.", "bare_work_function_eV": 4.44}, "fit": "9 cells of Ta₄AlC₃(0001) on 4 of FeBO₃(0001), with [2-1-10] along [1-210], in 73.7 Å² and 232 atoms; the film is strained by −1.4% and −1.4% in the plane and +1.5% along its normal", "values": {"electron_barrier_eV": 0.99, "hole_barrier_eV": 2.74, "work_of_separation_J_per_m2": 2.83, "shortest_distance_across_A": 1.74, "interface_dipole_eV": -1.86}, "standard_errors": {}, "definitions": {"electron_barrier_eV": "The substrate's conduction edge less the Fermi level.", "hole_barrier_eV": "The Fermi level less the substrate's valence edge.", "work_of_separation_J_per_m2": "The energy to part the interface into two relaxed slabs, with the film still strained.", "shortest_distance_across_A": "The shortest distance between an atom of the substrate and one of the film.", "interface_dipole_eV": "How far joining raises the film's levels against the substrate's, from where a common vacuum level puts them."}, "search": ["the learned potential PET-MAD, with D3's dispersion, relaxed 32 placings of 2 pairs of endings, and has a work of separation of 2.23 J/m² for this one", "FeBO₃(0001) is made neutral by a partly filled outer plane, and ends, before relaxing and in 2 cells of its face, in BO₃, Fe₂ at 1.2 Å, B₂O₆ at 2.4 Å", "Ta₄AlC₃ ends, before relaxing and in one cell of its face, in Al, Ta at 2.2 Å", "the potential has no spin, and was given Ga in place of Fe"], "other_endings": ["in the same DFT with Ta₄AlC₃ ending in Ta, C at 1.2 Å, Ta at 2.5 Å, which ranks 0.55 J/m² behind: electron barrier 1.01 eV, hole barrier 2.72 eV, dipole −1.37 eV and work of separation 2.26 J/m², with a bare work function of 4.94 eV for Ta₄AlC₃ and Ta–O nearest across (its joined cell's furthest atom, of O, moved 2.34 Å; less sure, for states deep in a bare slab's gap and a rearranged joined cell)"], "bonding": "shortest distance across 1.74 Å (Al–O, the film's atom first); contacts within 1.17 times their covalent radii and 0.7 Å of both atoms' shortest: Al–O 8.1 per nm² at 1.74–1.79 Å, Al–Fe 2.7 per nm² at 2.84–2.90 Å", "magnetism": ["bulk FeBO₃ is antiferromagnetic, with 4.1 µB on Fe, which came lowest from 6 collinear starts in VASP's r²SCAN before it was relaxed, by 56 meV for each magnetic atom; longer and non-collinear orders weren't tried, and the real crystal's may differ", "in our DFT code's spheres, which differ from VASP's, its magnetic atoms nearest the interface have 3.4 to 3.5 µB on Fe, against 3.6 µB on Fe at the bare face; inside the slab they have 3.9 µB on Fe", "FeBO₃'s cells are counted as magnetic ones, and its slab's moments needn't cancel", "with spins started as in the bulk, the joined cell has 2.3 µB, and its parts 0.0"], "moments_of_the_structures_atoms_bohr_magnetons": [0.01, 0.23, 0.17, 0.19, 3.54, 3.61, 0.0, 0.04, 0.03, 0.03, 0.0, -0.06, 0.01, -0.04, -3.85, -3.84, -0.0, 0.02, 0.0, 0.01, 0.0, -0.0, -0.01, 0.0, 3.9, 3.89, 0.0, -0.0, -0.0, -0.0, -0.0, -0.0, 0.0, -0.0, -3.92, -3.92, -0.0, 0.0, 0.0, 0.0, -0.0, 0.0, 0.0, 0.0, 3.92, 3.92, -0.0, -0.0, -0.0, -0.0, -0.0, -0.0, -0.0, -0.0, -3.92, -3.91, 0.0, 0.01, 0.01, 0.01, 0.0, -0.01, -0.01, -0.0, 3.86, 3.8, -0.0, 0.0, -0.01, -0.05, -0.0, -0.05, -0.05, 0.01, -3.46, -3.53, -0.03, -0.03, -0.0, -0.01, 0.01, 0.23, 0.17, 0.19, 3.54, 3.61, 0.0, 0.04, 0.03, 0.03, 0.0, -0.06, 0.01, -0.04, -3.85, -3.84, -0.0, 0.02, 0.0, 0.01, 0.0, -0.0, -0.01, 0.0, 3.9, 3.89, 0.0, -0.0, -0.0, -0.0, -0.0, -0.0, 0.0, -0.0, -3.92, -3.92, -0.0, 0.0, 0.0, 0.0, -0.0, 0.0, 0.0, 0.0, 3.92, 3.92, -0.0, -0.0, -0.0, -0.0, -0.0, -0.0, -0.0, -0.0, -3.92, -3.91, 0.0, 0.0, 0.0, -0.01, 0.0, -0.0, 0.0, 0.0, 3.83, 3.79, -0.0, -0.02, 0.0, 0.0, -0.0, 0.0, 0.0, -0.03, -3.46, -3.36, -0.01, -0.03, -0.0, -0.03, -0.0, 0.0, 0.0, -0.0, 0.0, -0.0, 0.0, 0.11, -0.0, -0.0, 0.0, -0.0, 0.0, 0.0, 0.0, -0.0, -0.0, 0.0, -0.0, 0.0, 0.0, 0.0, -0.02, -0.0, -0.0, 0.0, -0.0, -0.0, 0.0, -0.0, -0.0, 0.07, -0.0, 0.0, -0.0, -0.0, -0.0, 0.0, 0.0, 0.0, -0.0, -0.0, -0.0, 0.0, 0.0, -0.0, 0.01, 0.0, -0.0, -0.0, -0.0, 0.0, -0.0, 0.0, 0.0, -0.05, -0.0, -0.0, -0.0, 0.0, -0.0, 0.0, -0.0, -0.0, -0.0, 0.0, -0.0, 0.0, -0.0, 0.0, 0.0, -0.0], "structure": {"cell_A": [[-9.228, 0.0, 0.0], [4.614, -7.992, 0.0], [0.0, 0.0, 44.8]], "symbols": "B O O O Fe Fe B O O O B O O O Fe Fe B O O O B O O O Fe Fe B O O O B O O O Fe Fe B O O O B O O O Fe Fe B O O O B O O O Fe Fe B O O O B O O O Fe Fe B O O O B O O O Fe Fe O O B O B O O O Fe Fe B O O O B O O O Fe Fe B O O O B O O O Fe Fe B O O O B O O O Fe Fe B O O O B O O O Fe Fe B O O O B O O O Fe Fe B O O O B O O O Fe Fe B O O O B O O O Fe Fe O O B O Ta C Ta C Ta C Ta Al Ta C Ta C Ta C Ta Al Ta C Ta C Ta C Ta Al Ta C Ta C Ta C Ta Al Ta C Ta C Ta C Ta Al Ta C Ta C Ta C Ta Al Ta C Ta C Ta C Ta Al Ta C Ta C Ta C Ta Al Ta C Ta C Ta C Ta Al", "substrate_atoms": 160, "positions_from_the_learned_potential_A": [[-0.07, -0.12, 7.23], [0.84, -4.33, 7.22], [-4.1, -6.88, 7.24], [-6.21, -5.22, 7.3], [0.12, -5.19, 8.6], [-4.76, -5.55, 8.32], [-2.34, -6.63, 9.35], [-0.79, -3.8, 9.51], [-3.24, -2.63, 9.22], [-0.66, -1.46, 9.7], [-0.02, -2.66, 9.63], [-5.26, -3.83, 9.56], [1.34, -2.73, 9.66], [-3.02, -5.42, 9.35], [-2.37, -4.02, 10.65], [-4.54, -7.97, 10.76], [-4.6, -5.32, 11.89], [0.68, -4.14, 11.9], [-5.97, -5.31, 11.92], [-1.65, -2.55, 11.87], [-0.01, -5.33, 11.88], [-3.91, -4.12, 11.85], [-1.4, -5.35, 11.8], [-3.9, -6.5, 11.88], [0.0, -2.66, 13.04], [-2.31, -6.66, 13.04], [-2.31, -4.0, 14.24], [-0.69, -1.19, 14.24], [-0.93, -4.0, 14.24], [-5.3, -6.8, 14.24], [-4.61, -7.99, 14.24], [-3.0, -5.19, 14.24], [-5.54, -4.0, 14.24], [-3.0, -2.8, 14.24], [0.0, -5.33, 15.43], [-4.61, -5.33, 15.43], [-2.31, -6.66, 16.63], [0.69, -1.47, 16.63], [-3.69, -6.66, 16.63], [0.69, -3.86, 16.63], [0.0, -2.66, 16.63], [-1.62, -5.47, 16.63], [-1.38, -2.66, 16.63], [-3.92, -3.86, 16.63], [-4.61, -7.99, 17.83], [-2.31, -4.0, 17.83], [0.0, -5.33, 19.03], [-5.3, -6.52, 19.03], [-0.93, -1.33, 19.03], [-5.3, -4.13, 19.03], [-4.61, -5.33, 19.03], [-3.0, -2.53, 19.03], [-3.24, -5.33, 19.03], [-0.69, -4.13, 19.03], [0.0, -2.66, 20.23], [-2.31, -6.66, 20.23], [-2.3, -4.0, 21.4], [-3.91, -6.8, 21.43], [-3.68, -3.98, 21.43], [2.99, -5.19, 21.43], [-0.0, -0.0, 21.38], [-1.61, -2.8, 21.43], [0.92, -4.0, 21.44], [-1.63, -5.2, 21.44], [-4.6, -5.32, 22.49], [-0.02, -5.35, 22.54], [-0.02, -2.68, 23.69], [-5.27, -3.83, 23.69], [1.37, -2.62, 23.73], [-3.04, -5.48, 23.82], [-2.3, -6.64, 23.81], [-0.66, -3.88, 23.79], [-3.21, -2.62, 23.87], [-0.72, -1.49, 23.66], [-6.86, -4.04, 24.67], [-2.29, -4.02, 24.88], [-5.53, -4.63, 26.09], [-4.19, -6.71, 26.07], [-5.42, -6.02, 26.26], [2.69, -6.79, 26.13], [2.24, -4.11, 7.23], [-1.47, -0.33, 7.22], [-6.41, -2.88, 7.24], [-8.52, -1.22, 7.3], [-2.19, -1.2, 8.6], [-7.07, -1.56, 8.32], [-4.64, -2.64, 9.35], [1.52, -7.79, 9.51], [-0.93, -6.63, 9.22], [1.64, -5.45, 9.7], [2.29, -6.65, 9.63], [-2.95, -7.83, 9.56], [3.65, -6.72, 9.66], [-5.32, -1.42, 9.35], [-4.68, -0.03, 10.65], [-6.85, -3.97, 10.76], [-6.91, -1.32, 11.89], [-1.63, -0.14, 11.9], [-8.28, -1.32, 11.92], [0.66, -6.54, 11.87], [-2.32, -1.34, 11.88], [-6.22, -0.13, 11.85], [-3.71, -1.36, 11.8], [-6.21, -2.51, 11.88], [2.31, -6.66, 13.04], [-4.61, -2.66, 13.04], [0.0, -7.99, 14.24], [1.62, -5.19, 14.24], [1.38, -7.99, 14.24], [-7.61, -2.8, 14.24], [-6.92, -4.0, 14.24], [-5.3, -1.19, 14.24], [-3.24, -7.99, 14.24], [-0.69, -6.8, 14.24], [-2.31, -1.33, 15.43], [-6.92, -1.33, 15.43], [-4.61, -2.66, 16.63], [3.0, -5.47, 16.63], [-5.99, -2.66, 16.63], [3.0, -7.85, 16.63], [2.31, -6.66, 16.63], [-3.92, -1.47, 16.63], [0.93, -6.66, 16.63], [-1.62, -7.85, 16.63], [-6.92, -4.0, 17.83], [0.0, -7.99, 17.83], [-2.31, -1.33, 19.03], [-7.61, -2.53, 19.03], [1.38, -5.33, 19.03], [-7.61, -0.14, 19.03], [-6.92, -1.33, 19.03], [-0.69, -6.52, 19.03], [-5.54, -1.33, 19.03], [-3.0, -0.14, 19.03], [2.31, -6.66, 20.23], [-4.61, -2.66, 20.23], [0.0, -7.99, 21.42], [-6.23, -2.8, 21.41], [-1.37, -7.97, 21.44], [-8.53, -1.19, 21.41], [2.3, -4.0, 21.39], [0.71, -6.8, 21.46], [3.23, -7.99, 21.41], [-3.94, -1.2, 21.44], [-6.89, -1.32, 22.52], [-2.33, -1.33, 22.52], [2.29, -6.7, 23.82], [-2.93, -7.88, 23.81], [3.68, -6.64, 23.73], [-5.31, -1.46, 23.83], [-4.58, -2.62, 23.8], [1.63, -7.9, 23.82], [-0.93, -6.6, 23.83], [1.58, -5.52, 23.84], [0.01, -0.03, 24.66], [-0.0, -7.98, 24.96], [-6.89, -1.66, 26.1], [1.06, -3.65, 26.07], [1.12, -2.24, 26.08], [-0.04, -1.48, 26.08], [-3.71, -3.31, 37.58], [-3.71, -1.53, 36.35], [-5.24, -2.42, 35.06], [-3.71, -3.31, 33.71], [-3.7, -1.54, 32.4], [-5.24, -2.43, 31.09], [-3.71, -3.31, 29.88], [-3.71, -1.57, 27.7], [-6.79, -3.31, 37.58], [-6.78, -1.53, 36.35], [0.91, -2.42, 35.06], [-6.78, -3.31, 33.71], [-6.79, -1.54, 32.37], [0.89, -2.43, 31.07], [-6.79, -3.31, 29.86], [-6.55, -1.42, 27.83], [-0.64, -3.31, 37.58], [-0.63, -1.53, 36.35], [-2.17, -2.42, 35.06], [-0.63, -3.31, 33.71], [-0.62, -1.53, 32.38], [-2.17, -2.43, 31.1], [-0.64, -3.3, 29.85], [-0.83, -1.58, 27.75], [-5.25, -0.64, 37.58], [-0.63, -6.86, 36.35], [-2.17, -7.75, 35.06], [-5.24, -0.65, 33.71], [-0.64, -6.85, 32.39], [-2.17, -7.74, 31.07], [-5.2, -0.63, 29.92], [-0.63, -6.89, 27.61], [-8.33, -0.64, 37.58], [-3.71, -6.86, 36.35], [3.99, -7.75, 35.06], [-8.32, -0.65, 33.71], [-3.71, -6.86, 32.36], [3.99, -7.74, 31.08], [-8.33, -0.65, 29.84], [-3.53, -6.94, 27.75], [-2.17, -0.64, 37.58], [2.44, -6.86, 36.35], [0.91, -7.75, 35.06], [-2.17, -0.65, 33.71], [2.46, -6.85, 32.38], [0.92, -7.74, 31.12], [-2.17, -0.65, 29.89], [2.14, -7.07, 27.77], [-2.17, -5.97, 37.58], [-2.17, -4.2, 36.35], [-3.7, -5.08, 35.06], [-2.17, -5.97, 33.71], [-2.17, -4.21, 32.38], [-3.71, -5.09, 31.06], [-2.16, -5.97, 29.86], [-2.17, -4.14, 27.53], [-5.25, -5.97, 37.58], [-5.25, -4.2, 36.35], [2.45, -5.08, 35.06], [-5.24, -5.97, 33.71], [-5.24, -4.21, 32.36], [2.44, -5.09, 31.07], [-5.25, -5.98, 29.81], [-5.26, -3.98, 27.77], [0.9, -5.97, 37.58], [0.91, -4.2, 36.35], [-0.63, -5.08, 35.06], [0.91, -5.97, 33.71], [0.91, -4.2, 32.37], [-0.63, -5.08, 31.08], [0.9, -5.98, 29.86], [0.8, -4.28, 27.77]], "relaxed_positions_A": [[-0.07, -0.12, 7.23], [0.84, -4.33, 7.22], [-4.1, -6.88, 7.24], [-6.21, -5.22, 7.3], [0.12, -5.19, 8.6], [-4.76, -5.55, 8.32], [-2.34, -6.63, 9.35], [-0.79, -3.8, 9.51], [-3.24, -2.63, 9.22], [-0.66, -1.46, 9.7], [-0.02, -2.66, 9.63], [-5.26, -3.83, 9.56], [1.34, -2.73, 9.66], [-3.02, -5.42, 9.35], [-2.37, -4.02, 10.65], [-4.54, -7.97, 10.76], [-4.6, -5.32, 11.89], [0.68, -4.14, 11.9], [-5.97, -5.31, 11.92], [-1.65, -2.55, 11.87], [-0.01, -5.33, 11.88], [-3.91, -4.12, 11.85], [-1.4, -5.35, 11.8], [-3.9, -6.5, 11.88], [0.0, -2.66, 13.04], [-2.31, -6.66, 13.04], [-2.31, -4.0, 14.24], [-0.69, -1.19, 14.24], [-0.93, -4.0, 14.24], [-5.3, -6.8, 14.24], [-4.61, -7.99, 14.24], [-3.0, -5.19, 14.24], [-5.54, -4.0, 14.24], [-3.0, -2.8, 14.24], [0.0, -5.33, 15.43], [-4.61, -5.33, 15.43], [-2.31, -6.66, 16.63], [0.69, -1.47, 16.63], [-3.69, -6.66, 16.63], [0.69, -3.86, 16.63], [0.0, -2.66, 16.63], [-1.62, -5.47, 16.63], [-1.38, -2.66, 16.63], [-3.92, -3.86, 16.63], [-4.61, -7.99, 17.83], [-2.31, -4.0, 17.83], [0.0, -5.33, 19.03], [-5.3, -6.52, 19.03], [-0.93, -1.33, 19.03], [-5.3, -4.13, 19.03], [-4.61, -5.33, 19.03], [-3.0, -2.53, 19.03], [-3.24, -5.33, 19.03], [-0.69, -4.13, 19.03], [0.0, -2.66, 20.23], [-2.31, -6.66, 20.23], [-2.3, -4.0, 21.43], [-3.92, -6.8, 21.43], [-3.67, -3.99, 21.44], [2.98, -5.18, 21.43], [0.0, -0.01, 21.41], [-1.61, -2.82, 21.43], [0.92, -3.98, 21.47], [-1.63, -5.21, 21.47], [-4.6, -5.33, 22.57], [-0.02, -5.38, 22.66], [-0.04, -2.68, 23.78], [-5.22, -3.84, 23.74], [1.33, -2.59, 23.93], [-3.03, -5.51, 23.94], [-2.29, -6.67, 23.96], [-0.66, -3.9, 23.91], [-3.23, -2.6, 24.03], [-0.76, -1.53, 23.7], [-6.83, -4.08, 24.79], [-2.29, -4.02, 24.9], [-5.35, -4.59, 26.26], [-4.09, -6.68, 26.27], [-5.29, -5.97, 26.23], [2.78, -6.69, 26.29], [2.24, -4.11, 7.23], [-1.47, -0.33, 7.22], [-6.41, -2.88, 7.24], [-8.52, -1.22, 7.3], [-2.19, -1.2, 8.6], [-7.07, -1.56, 8.32], [-4.64, -2.64, 9.35], [1.52, -7.79, 9.51], [-0.93, -6.63, 9.22], [1.64, -5.45, 9.7], [2.29, -6.65, 9.63], [-2.95, -7.83, 9.56], [3.65, -6.72, 9.66], [-5.32, -1.42, 9.35], [-4.68, -0.03, 10.65], [-6.85, -3.97, 10.76], [-6.91, -1.32, 11.89], [-1.63, -0.14, 11.9], [-8.28, -1.32, 11.92], [0.66, -6.54, 11.87], [-2.32, -1.34, 11.88], [-6.22, -0.13, 11.85], [-3.71, -1.36, 11.8], [-6.21, -2.51, 11.88], [2.31, -6.66, 13.04], [-4.61, -2.66, 13.04], [0.0, -7.99, 14.24], [1.62, -5.19, 14.24], [1.38, -7.99, 14.24], [-7.61, -2.8, 14.24], [-6.92, -4.0, 14.24], [-5.3, -1.19, 14.24], [-3.24, -7.99, 14.24], [-0.69, -6.8, 14.24], [-2.31, -1.33, 15.43], [-6.92, -1.33, 15.43], [-4.61, -2.66, 16.63], [3.0, -5.47, 16.63], [-5.99, -2.66, 16.63], [3.0, -7.85, 16.63], [2.31, -6.66, 16.63], [-3.92, -1.47, 16.63], [0.93, -6.66, 16.63], [-1.62, -7.85, 16.63], [-6.92, -4.0, 17.83], [0.0, -7.99, 17.83], [-2.31, -1.33, 19.03], [-7.61, -2.53, 19.03], [1.38, -5.33, 19.03], [-7.61, -0.14, 19.03], [-6.92, -1.33, 19.03], [-0.69, -6.52, 19.03], [-5.54, -1.33, 19.03], [-3.0, -0.14, 19.03], [2.31, -6.66, 20.23], [-4.61, -2.66, 20.23], [-0.0, -7.99, 21.45], [-6.24, -2.8, 21.43], [-1.38, -7.96, 21.47], [-8.53, -1.19, 21.42], [2.29, -3.99, 21.43], [0.71, -6.82, 21.46], [3.24, -7.99, 21.42], [-3.95, -1.21, 21.46], [-6.89, -1.32, 22.63], [-2.35, -1.32, 22.61], [2.29, -6.7, 23.9], [-2.94, -7.87, 23.87], [3.67, -6.6, 23.83], [-5.32, -1.48, 23.97], [-4.6, -2.63, 23.9], [1.67, -7.91, 23.97], [-0.93, -6.62, 24.07], [1.55, -5.54, 23.9], [-0.0, -0.09, 24.78], [0.04, -8.02, 25.15], [-6.95, -1.67, 26.3], [1.05, -3.7, 26.29], [1.09, -2.31, 26.14], [-0.1, -1.57, 26.26], [-3.7, -3.28, 37.78], [-3.7, -1.51, 36.56], [-5.23, -2.39, 35.26], [-3.7, -3.28, 33.92], [-3.7, -1.51, 32.59], [-5.23, -2.4, 31.3], [-3.69, -3.27, 30.07], [-3.75, -1.41, 27.78], [-6.78, -3.28, 37.78], [-6.78, -1.51, 36.56], [0.92, -2.39, 35.26], [-6.77, -3.28, 33.92], [-6.78, -1.51, 32.59], [0.91, -2.4, 31.3], [-6.77, -3.28, 30.09], [-6.64, -1.44, 28.0], [-0.63, -3.28, 37.78], [-0.62, -1.51, 36.56], [-2.16, -2.39, 35.26], [-0.62, -3.28, 33.92], [-0.62, -1.5, 32.58], [-2.16, -2.39, 31.31], [-0.63, -3.29, 30.07], [-0.68, -1.52, 27.94], [-5.24, -0.62, 37.78], [-0.62, -6.83, 36.56], [-2.16, -7.72, 35.26], [-5.24, -0.62, 33.92], [-0.63, -6.83, 32.59], [-2.16, -7.71, 31.3], [-5.22, -0.61, 30.13], [-0.56, -6.94, 27.77], [-8.32, -0.62, 37.78], [-3.7, -6.83, 36.56], [3.99, -7.72, 35.26], [-8.31, -0.62, 33.92], [-3.7, -6.83, 32.58], [3.99, -7.73, 31.29], [-8.31, -0.62, 30.08], [-3.61, -6.88, 27.96], [-2.17, -0.62, 37.78], [2.45, -6.83, 36.56], [0.92, -7.72, 35.26], [-2.16, -0.62, 33.92], [2.46, -6.83, 32.58], [0.93, -7.72, 31.33], [-2.17, -0.63, 30.07], [2.28, -6.94, 27.94], [-2.17, -5.94, 37.78], [-2.16, -4.17, 36.56], [-3.7, -5.06, 35.26], [-2.16, -5.95, 33.92], [-2.17, -4.17, 32.58], [-3.68, -5.05, 31.28], [-2.14, -5.93, 30.05], [-2.15, -4.11, 27.73], [-5.24, -5.94, 37.78], [-5.24, -4.17, 36.56], [2.46, -5.06, 35.26], [-5.24, -5.95, 33.92], [-5.23, -4.17, 32.58], [2.45, -5.07, 31.29], [-5.23, -5.95, 30.08], [-5.25, -4.09, 27.97], [0.91, -5.94, 37.78], [0.91, -4.17, 36.56], [-0.62, -5.06, 35.26], [0.92, -5.95, 33.92], [0.92, -4.17, 32.58], [-0.62, -5.06, 31.3], [0.9, -5.96, 30.07], [0.87, -4.22, 27.97]], "largest_force_eV_per_A": 0.149}, "notes_on_the_results": {"warnings": ["Alone, the slab of FeBO₃ has states deep in its gap, as a face that isn't fully reconstructed does. Its bare levels, the dipole and the work may therefore be far from a real surface's, and so may the line-up where the crystals hardly bond.", "The joined cell has rearranged, moving an atom of O in FeBO₃ by 2.3 Å, and another search could end elsewhere.", "Relaxation hadn't settled in the joined cell (0.15 eV/Å)."]}, "run_times": ["structure search with the learned potential PET-MAD and D3 (232 atoms): 957 s on 16 vCPUs (AMD EPYC).", "r²SCAN+rVV10 potentials and edges of a bulk crystal in our DFT code (10 atoms): 12 s on 16 vCPUs (AMD EPYC).", "HSE06 band edges of a bulk crystal in our DFT code (10 atoms): 19 s on 16 vCPUs (AMD EPYC).", "r²SCAN+rVV10 relaxation of a slab in our DFT code, 8 runs (72 to 232 atoms): 56 to 6,038 s each on 16 vCPUs (Intel Xeon).", "r²SCAN+rVV10 single point of a slab in our DFT code, 3 runs (160 to 232 atoms): 184 to 1,622 s each on 60 vCPUs (Intel Xeon).", "r²SCAN+rVV10 single point of a slab in our DFT code, 2 runs (72 atoms): 28 to 53 s each on 16 vCPUs (Intel Xeon)."]}